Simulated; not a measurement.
{"series": "The size of Cl on a site of P in crystals with a gap, at the charge +2", "what_changes": "the host", "about": "These values are gathered from the members' own records, and the series may have further members that aren't given here. A pair of members is compared in the methods that have both. The methods disagree on it if two put it in opposite orders, each by more than any stated margin, and it's otherwise too close to tell if one is within that margin. Signs are counted likewise. A percentage is null where the mean size is within the margin. Agreement between methods doesn't show that they're right.", "quantities": [{"quantity": "the relaxation volume with the Fermi level tied to the conduction band's edge, in Å³", "methods_and_checks": ["Plane-wave PAW DFT, from supercells' stresses, with each method on its own lattice. Against measurements, and as a share of their mean size, HSE06 missed the volumes of 12 dopants in Si, Ge, GaAs and diamond by 20% on average, the pressure shifts of 16 levels in Si, Ge, GaAs and InP by 19%, and the traceless dipoles of 6 defects in Si and diamond by 26%, with every clear sign right. Most of those levels' shifts are largely the band's own. No other host was checked, and so no oxide or nitride."], "members": [{"member": "zinc-blende GaP", "HSE06": 6.7, "DD-r²SCAN": 6.8, "r²SCAN": 6.9}, {"member": "zinc-blende InP", "HSE06": 44.2, "DD-r²SCAN": 43.1, "r²SCAN": 42.8}], "agreement": {"margin": 0.7, "all methods": {"on_each_member's_sign": {"agree": 2, "disagree": 0}, "on_each_pair's_order": {"agree": 1, "disagree": 0}}, "DD-r²SCAN against HSE06": {"on_each_member's_sign": {"agree": 2, "disagree": 0}, "on_each_pair's_order": {"agree": 1, "disagree": 0}, "mean_difference": -0.5, "mean_absolute_difference_as_percent_of_the_mean_size": 2.4, "mean_absolute_difference_in_changes_between_members_as_percent_of_their_mean_size": 3.2}, "r²SCAN against HSE06": {"on_each_member's_sign": {"agree": 2, "disagree": 0}, "on_each_pair's_order": {"agree": 1, "disagree": 0}, "mean_difference": -0.6, "mean_absolute_difference_as_percent_of_the_mean_size": 3.1, "mean_absolute_difference_in_changes_between_members_as_percent_of_their_mean_size": 4.3}}}]}